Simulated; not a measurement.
{"material": "Pmn2₁ AgCu₂PS₄(110) on Fm-3m Mg₂Ge(111)", "family": "junctions of semiconductors and insulators", "design": {"substrate": "Mg2Ge", "film": "AgCu2PS4", "fit": 1}, "method": "One abrupt interface between two stoichiometric slabs in vacuum, at 0 K, with the film strained to the substrate. Indices are on the axes of each space group's standard setting. Each crystal was relaxed beforehand in r²SCAN+rVV10 in VASP. The learned potential PET-MAD ranked its faces and endings, and with D3 chose the arrangement, and but for magnetic metals and some other magnets set the film's thinning and inner displacements and each slab's far face, which DFT holds as they are. r²SCAN+rVV10 in our DFT code (PAW, 480 eV, dipole correction) relaxed up to 6 Å on each side of the interface, and the same atoms of each slab alone, for up to three pairs of endings. The values are those of the pair with the highest work of separation less the cost of its two cuts, which is the potential's less what the bare slabs gain in DFT. Band edges are those of the unstrained bulk crystals in HSE06, plus any spin–orbit shift from r²SCAN in VASP, lined up by the atoms' potentials in each slab's middle, and followed to the interface along any field there.", "check_against_measurements": {"summary": "The valence offsets were compared with published measurements on 103 pairs, whatever face was measured, and the conduction offsets on 40, many of them derived from measured gaps. They were 0.91 and 0.93 eV off (root mean square). Half of the valence offsets were within 0.38 eV, but 19 missed by over 1 eV, and the worst by 3.9 eV. Sorted afterwards, those with a face that is said to be made neutral by a partly filled plane, or with a warning of a field, did no better than predicting no change, and those with a gap of over 6 eV were about 1.2 eV off. The work and the dipole are unchecked. About a fifth of the library was added after this comparison: most of its magnets, ordered alloys and semimetals, every crystal of over 24 atoms, and those with Pr, Nd or a noble gas.", "properties": {"valence offset": {"bar": "missed, with a mean error in a change of 0.92 eV, against a bar of 0.35 and 1.76 for predicting no change", "least_change_taken_as_resolved": "0.95 eV"}, "conduction offset": {"bar": "missed, with a mean error in a change of 0.70 eV, against a bar of 0.35 and 1.42 for predicting no change", "least_change_taken_as_resolved": "0.95 eV"}}}, "known_limit": "Our DFT code often warns that a k-mesh, which is shifted off Γ, lacks the crystal's symmetry. For 107 bulk crystals with that warning, the HSE06 gaps were within 0.1 eV of VASP's. Its effect on the slabs is untested.", "warnings": ["Nothing tests how far the two crystals would react in time, or whether this interface could be grown. Other faces, endings or oxygen contents can give very different values."], "caution": "Some of these results are doubtful; see the notes after them.", "substrate": {"formula": "Mg2Ge", "space_group": "Fm-3m", "lattice_lengths_A": [6.343, 6.343, 6.343], "face": "(111)", "cells_in_the_ending": 1, "outer_planes_before_relaxing": "Mg, Ge at 0.9 Å, Mg at 1.8 Å", "on_the_relaxed_bare_face": "each element's outermost atom lies at a depth of 0.0 Å for Mg and 0.7 Å for Ge", "hse06_gap_eV": 0.42, "r2scan_rvv10_gap_without_spin_orbit_coupling_eV": 0.39, "spin_orbit_coupling_included": true, "bare_ionisation_energy_eV": 3.28, "bare_electron_affinity_eV": 2.86}, "film": {"formula": "AgCu2PS4", "space_group": "Pmn2_1", "lattice_lengths_A": [7.581, 6.244, 6.148], "face": "(110)", "cells_in_the_ending": 1, "outer_planes_before_relaxing": "AgS, CuS at 0.4 Å, CuS at 1.2 Å, PS at 1.7 Å", "on_the_relaxed_bare_face": "each element's outermost atom lies at a depth of 0.0 Å for S, 0.6 Å for Ag, 1.0 Å for Cu and 1.6 Å for P", "note": "The lattice lengths are the unstrained crystal's, and the bare levels the strained film's.", "hse06_gap_eV": 2.49, "r2scan_rvv10_gap_without_spin_orbit_coupling_eV": 1.58, "spin_orbit_coupling_included": true, "bare_ionisation_energy_eV": 5.77, "bare_electron_affinity_eV": 3.27}, "fit": "2 cells of AgCu₂PS₄(110) on 7 of Mg₂Ge(111), with [1-11] along [2-31], in 121.9 Å² and 275 atoms; the film is strained by +4.6% and −3.5% in the plane and −1.0% along its normal", "values": {"valence_offset_eV": -1.66, "conduction_offset_eV": 0.42, "work_of_separation_J_per_m2": 0.72, "shortest_distance_across_A": 2.4, "interface_dipole_eV": 0.83, "alignment": "straddling (type I), with the lower conduction edge in Mg₂Ge and the higher valence edge in Mg₂Ge"}, "standard_errors": {}, "definitions": {"valence_offset_eV": "The film's valence edge less the substrate's.", "conduction_offset_eV": "The film's conduction edge less the substrate's.", "work_of_separation_J_per_m2": "The energy to part the interface into two relaxed slabs, with the film still strained.", "shortest_distance_across_A": "The shortest distance between an atom of the substrate and one of the film.", "interface_dipole_eV": "How far joining raises the film's levels against the substrate's, from where a common vacuum level puts them."}, "search": ["the learned potential PET-MAD, with D3's dispersion, relaxed 32 placings, and has a work of separation of 0.87 J/m² for this one", "Mg₂Ge ends, before relaxing and in one cell of its face, in Mg, Ge at 0.9 Å, Mg at 1.8 Å", "AgCu₂PS₄ ends, before relaxing and in one cell of its face, in AgS, CuS at 0.4 Å, CuS at 1.2 Å, PS at 1.7 Å"], "other_endings": [], "bonding": "shortest distance across 2.40 Å (Cu–Ge, the film's atom first); contacts within 1.17 times their covalent radii and 0.7 Å of both atoms' shortest: Cu–Ge 1.6 per nm² at 2.40–2.47 Å, S–Mg 4.1 per nm² at 2.55–2.69 Å, Ag–Ge 1.6 per nm² at 2.59 Å, Ag–Mg 3.3 per nm² at 2.70–3.01 Å, Cu–Mg 3.3 per nm² at 2.77–3.14 Å", "structure": {"cell_A": [[-2.242, 11.652, 0.0], [-8.97, -7.768, 0.0], [0.0, 0.0, 57.6]], "symbols": "Mg Ge Mg Mg Ge Mg Mg Ge Mg Mg Ge Mg Mg Ge Mg Mg Ge Mg Mg Ge Mg Mg Ge Mg Mg Ge Mg Mg Ge Mg Mg Ge Mg Mg Ge Mg Mg Ge Mg Mg Ge Mg Mg Ge Mg Mg Ge Mg Mg Ge Mg Mg Ge Mg Mg Ge Mg Mg Ge Mg Mg Ge Mg Mg Ge Mg Mg Ge Mg Mg Ge Mg Mg Ge Mg Mg Ge Mg Mg Ge Mg Mg Ge Mg Mg Ge Mg Mg Ge Mg Mg Ge Mg Mg Ge Mg Mg Ge Mg Mg Ge Mg Mg Ge Mg Mg Ge Mg Mg Ge Mg Mg Ge Mg Mg Ge Mg Mg Ge Mg Mg Ge Mg Mg Ge Mg Mg Ge Mg Mg Ge Mg Mg Ge Mg Mg Ge Mg Mg Ge Mg Mg Ge Mg Mg Ge Mg Ag S Cu S Cu S P S S P S Cu S Cu S Ag Ag S Cu S Cu S P S S P S Cu S Cu S Ag Ag S Cu S Cu S P S S P S Cu S Cu S Ag Ag S Cu S Cu S P S S P S Cu S Cu S Ag Ag S Cu S Cu S P S S P S Cu S Cu S Ag Ag S Cu S Cu S P S S P S Cu S Cu S Ag Ag S Cu S Cu S P S S P S Cu S Cu S Ag Ag S Cu S Cu S P S S P S Cu S Cu S Ag", "substrate_atoms": 147, "positions_from_the_learned_potential_A": [[-6.73, -1.29, 7.12], [-6.73, -3.88, 7.83], [-4.48, -2.59, 8.83], [-6.73, -3.88, 10.62], [-4.48, -2.59, 11.56], [-6.73, -1.29, 12.46], [-4.48, -2.59, 14.3], [-6.73, -1.29, 15.21], [-6.73, -3.88, 16.13], [-6.73, -1.29, 17.96], [-6.73, -3.88, 18.87], [-4.48, -2.59, 19.79], [-6.73, -3.88, 21.62], [-4.48, -2.59, 22.53], [-6.73, -1.29, 23.45], [-4.48, -2.59, 25.28], [-6.72, -1.29, 26.2], [-6.74, -3.88, 27.07], [-6.67, -1.21, 29.0], [-6.72, -3.93, 29.73], [-4.52, -2.42, 30.82], [-8.97, 2.59, 7.12], [-8.97, -0.0, 7.83], [-6.73, 1.3, 8.83], [-8.97, -0.0, 10.62], [-6.73, 1.29, 11.56], [-8.97, 2.59, 12.46], [-6.73, 1.29, 14.3], [-8.97, 2.59, 15.21], [-8.97, -0.0, 16.13], [-8.97, 2.59, 17.96], [-8.97, -0.0, 18.87], [-6.73, 1.29, 19.79], [-8.97, -0.0, 21.62], [-6.73, 1.29, 22.53], [-8.97, 2.59, 23.45], [-6.73, 1.29, 25.28], [-8.98, 2.55, 26.17], [-8.94, -0.04, 27.19], [-8.96, 2.55, 28.94], [-8.9, -0.01, 30.05], [-6.64, 1.55, 31.0], [-4.49, 2.59, 7.12], [-4.49, -0.0, 7.83], [-2.24, 1.3, 8.83], [-4.48, -0.0, 10.62], [-2.24, 1.29, 11.56], [-4.48, 2.59, 12.46], [-2.24, 1.29, 14.3], [-4.48, 2.59, 15.21], [-4.48, -0.0, 16.13], [-4.48, 2.59, 17.96], [-4.48, -0.0, 18.87], [-2.24, 1.29, 19.79], [-4.48, -0.0, 21.62], [-2.24, 1.29, 22.53], [-4.48, 2.59, 23.45], [-2.24, 1.29, 25.28], [-4.48, 2.59, 26.14], [-4.46, 0.02, 27.15], [-4.54, 2.57, 28.89], [-4.46, 0.11, 29.91], [-2.2, 1.29, 30.92], [-6.73, 6.47, 7.12], [-6.73, 3.88, 7.83], [-4.48, 5.18, 8.83], [-6.73, 3.88, 10.62], [-4.48, 5.18, 11.56], [-6.73, 6.47, 12.46], [-4.48, 5.18, 14.3], [-6.73, 6.47, 15.21], [-6.73, 3.88, 16.13], [-6.73, 6.47, 17.96], [-6.73, 3.88, 18.87], [-4.48, 5.18, 19.79], [-6.73, 3.88, 21.62], [-4.48, 5.18, 22.53], [-6.73, 6.47, 23.45], [-4.48, 5.18, 25.28], [-6.72, 6.48, 26.14], [-6.74, 3.87, 27.04], [-6.77, 6.48, 28.86], [-6.78, 3.87, 29.67], [-4.73, 5.18, 30.67], [-8.97, -5.18, 7.12], [-0.0, -0.0, 7.83], [-8.97, 5.18, 8.83], [-11.21, 3.88, 10.62], [-8.97, 5.18, 11.56], [-8.97, -5.18, 12.46], [-8.97, 5.18, 14.3], [-8.97, -5.18, 15.21], [0.0, 0.0, 16.13], [-8.97, -5.18, 17.96], [0.0, 0.0, 18.87], [-8.97, 5.18, 19.79], [0.0, 0.0, 21.62], [-8.97, 5.18, 22.53], [-8.97, -5.18, 23.45], [-8.97, 5.18, 25.28], [-8.99, -5.19, 26.19], [-11.2, 3.84, 27.15], [-8.98, -5.28, 28.93], [-11.19, 3.84, 29.91], [-8.95, 5.04, 30.71], [-2.24, 6.47, 7.12], [-2.24, 3.88, 7.83], [-8.97, -2.59, 8.83], [-2.24, 3.88, 10.62], [-8.97, -2.59, 11.56], [-2.24, 6.47, 12.46], [-8.97, -2.59, 14.3], [-2.24, 6.47, 15.21], [-2.24, 3.88, 16.13], [-2.24, 6.47, 17.96], [-2.24, 3.88, 18.87], [-8.97, -2.59, 19.79], [-2.24, 3.88, 21.62], [-8.97, -2.59, 22.53], [-2.24, 6.47, 23.45], [-8.97, -2.59, 25.28], [-2.24, 6.5, 26.24], [-2.27, 3.91, 27.12], [-2.28, 6.48, 29.06], [-2.32, 3.85, 29.82], [-8.94, -2.76, 30.6], [-2.24, -1.29, 7.12], [-4.49, 7.77, 7.83], [-2.24, 9.06, 8.83], [-4.48, 7.77, 10.62], [-2.24, 9.06, 11.56], [-2.24, -1.29, 12.46], [-2.24, 9.06, 14.3], [-2.24, -1.29, 15.21], [-4.48, 7.77, 16.13], [-2.24, -1.29, 17.96], [-4.48, 7.77, 18.87], [-2.24, 9.06, 19.79], [-4.48, 7.77, 21.62], [-2.24, 9.06, 22.53], [-2.24, -1.29, 23.45], [-2.24, 9.06, 25.28], [-2.24, -1.29, 26.18], [-4.5, 7.81, 27.14], [-2.25, -1.22, 28.99], [-4.56, 7.85, 29.87], [-2.23, 9.08, 30.87], [-8.8, -4.65, 49.87], [-6.42, -4.78, 50.48], [-8.92, 4.88, 49.5], [-7.26, 3.42, 50.04], [-7.52, -0.87, 48.55], [-5.66, -1.71, 49.39], [-5.6, -3.71, 48.92], [-5.83, 7.38, 48.84], [-4.84, 1.72, 48.46], [-6.71, 2.58, 48.26], [-2.47, -0.84, 47.78], [-4.74, -0.44, 47.73], [-6.54, -4.15, 47.11], [-8.81, -3.8, 47.13], [-6.67, 4.02, 46.73], [-9.02, 4.96, 46.7], [-7.66, -0.36, 45.63], [-5.25, -1.0, 45.6], [-5.48, -3.25, 45.28], [-5.74, 7.3, 45.3], [-0.83, 1.14, 44.68], [-9.99, 4.11, 44.43], [-4.33, 0.13, 44.1], [-2.34, -0.39, 43.96], [-6.77, -4.12, 43.63], [-5.29, 6.41, 43.5], [-6.59, 4.83, 43.16], [-8.77, 5.38, 42.93], [-5.24, -0.31, 42.29], [-7.47, 0.05, 42.32], [-5.34, 7.86, 42.0], [-5.4, -2.82, 41.93], [-0.69, 1.66, 40.89], [-9.5, 4.88, 40.83], [-4.12, 0.68, 40.51], [-2.13, -0.43, 40.53], [-8.44, -2.71, 39.91], [-6.39, -3.61, 39.66], [-8.58, 5.99, 39.33], [-6.59, 5.48, 39.19], [-5.41, -0.19, 38.86], [-1.69, -1.32, 38.73], [-5.23, 8.75, 38.39], [-5.17, -2.34, 38.16], [-7.24, -6.09, 37.52], [-0.53, 1.91, 37.7], [-1.73, 0.08, 37.17], [-3.96, 1.15, 37.28], [-8.37, -2.28, 36.15], [-5.9, -2.87, 36.05], [-6.12, -5.13, 35.74], [-6.41, 5.33, 35.82], [-7.22, 1.29, 35.12], [-5.15, 0.3, 35.08], [-5.05, -1.7, 34.55], [-3.08, -2.28, 34.19], [-7.32, -5.96, 33.96], [-5.92, 4.53, 34.01], [-7.16, 2.88, 33.47], [-9.22, 3.48, 34.04], [-6.08, -1.88, 32.78], [-8.02, -0.62, 32.22], [-6.07, 6.04, 32.63], [-6.18, -4.42, 32.23], [-5.44, 5.06, 49.87], [-3.05, 4.93, 50.48], [-3.32, 2.94, 49.5], [-1.66, 1.47, 50.04], [-4.16, 8.84, 48.55], [-2.29, 8.0, 49.39], [-2.23, 6.0, 48.92], [-9.2, -2.33, 48.84], [-10.45, 3.66, 48.46], [-1.11, 0.64, 48.26], [-8.07, 1.1, 47.78], [-10.35, 1.5, 47.73], [-3.17, 5.56, 47.11], [-5.45, 5.91, 47.13], [-1.07, 2.08, 46.73], [-3.41, 3.02, 46.7], [-4.29, 9.35, 45.63], [-1.89, 8.71, 45.6], [-2.11, 6.46, 45.28], [-9.1, -2.41, 45.3], [-6.43, 3.08, 44.68], [-4.38, 2.17, 44.43], [-9.94, 2.07, 44.1], [-7.95, 1.55, 43.96], [-3.41, 5.59, 43.63], [-8.66, -3.3, 43.5], [-0.99, 2.88, 43.16], [-3.16, 3.44, 42.93], [-1.87, 9.4, 42.29], [-4.11, 9.76, 42.32], [-8.71, -1.85, 42.0], [-2.03, 6.88, 41.93], [-6.3, 3.61, 40.89], [-3.89, 2.94, 40.83], [-9.72, 2.62, 40.51], [-7.74, 1.52, 40.53], [-5.07, 7.0, 39.91], [-3.02, 6.1, 39.66], [-2.97, 4.05, 39.33], [-0.98, 3.54, 39.19], [-2.05, 9.52, 38.86], [-7.3, 0.62, 38.73], [-8.6, -0.96, 38.39], [-1.8, 7.37, 38.16], [-3.88, 3.62, 37.52], [-6.12, 3.92, 37.64], [-7.37, 2.09, 37.24], [-9.67, 3.04, 37.09], [-5.03, 7.56, 36.07], [-2.57, 6.85, 36.08], [-2.72, 4.59, 35.78], [-0.81, 3.32, 35.9], [-1.69, -0.66, 34.97], [-10.82, 2.24, 34.87], [-1.66, 7.95, 34.59], [-8.63, -0.32, 34.42], [-3.96, 3.81, 34.0], [-9.26, -5.11, 34.03], [-1.62, 1.11, 33.44], [-3.65, 1.61, 34.19], [-2.6, 7.49, 32.8], [-4.78, 8.04, 32.34], [-9.13, -3.37, 33.03], [-2.49, 4.92, 32.18]], "relaxed_positions_A": [[-6.73, -1.29, 7.12], [-6.73, -3.88, 7.83], [-4.48, -2.59, 8.83], [-6.73, -3.88, 10.62], [-4.48, -2.59, 11.56], [-6.73, -1.29, 12.46], [-4.48, -2.59, 14.3], [-6.73, -1.29, 15.21], [-6.73, -3.88, 16.13], [-6.73, -1.29, 17.96], [-6.73, -3.88, 18.87], [-4.48, -2.59, 19.79], [-6.73, -3.88, 21.62], [-4.48, -2.59, 22.53], [-6.73, -1.29, 23.45], [-4.48, -2.59, 25.28], [-6.71, -1.3, 26.21], [-6.73, -3.9, 27.06], [-6.67, -1.23, 28.99], [-6.71, -3.92, 29.75], [-4.52, -2.43, 30.78], [-8.97, 2.59, 7.12], [-8.97, -0.0, 7.83], [-6.73, 1.3, 8.83], [-8.97, -0.0, 10.62], [-6.73, 1.29, 11.56], [-8.97, 2.59, 12.46], [-6.73, 1.29, 14.3], [-8.97, 2.59, 15.21], [-8.97, 0.0, 16.13], [-8.97, 2.59, 17.96], [-8.97, 0.0, 18.87], [-6.73, 1.29, 19.79], [-8.97, 0.0, 21.62], [-6.73, 1.29, 22.53], [-8.97, 2.59, 23.45], [-6.73, 1.29, 25.28], [-8.98, 2.54, 26.19], [-8.93, -0.05, 27.16], [-8.96, 2.54, 28.94], [-8.9, -0.04, 30.07], [-6.63, 1.45, 30.84], [-4.49, 2.59, 7.12], [-4.49, -0.0, 7.83], [-2.24, 1.3, 8.83], [-4.48, -0.0, 10.62], [-2.24, 1.29, 11.56], [-4.48, 2.59, 12.46], [-2.24, 1.29, 14.3], [-4.48, 2.59, 15.21], [-4.48, 0.0, 16.13], [-4.48, 2.59, 17.96], [-4.48, 0.0, 18.87], [-2.24, 1.29, 19.79], [-4.48, 0.0, 21.62], [-2.24, 1.29, 22.53], [-4.48, 2.59, 23.45], [-2.24, 1.29, 25.28], [-4.47, 2.59, 26.15], [-4.46, 0.02, 27.13], [-4.52, 2.58, 28.89], [-4.45, 0.09, 29.91], [-2.2, 1.27, 30.89], [-6.73, 6.47, 7.12], [-6.73, 3.88, 7.83], [-4.48, 5.18, 8.83], [-6.73, 3.88, 10.62], [-4.48, 5.18, 11.56], [-6.73, 6.47, 12.46], [-4.48, 5.18, 14.3], [-6.73, 6.47, 15.21], [-6.73, 3.88, 16.13], [-6.73, 6.47, 17.96], [-6.73, 3.88, 18.87], [-4.48, 5.18, 19.79], [-6.73, 3.88, 21.62], [-4.48, 5.18, 22.53], [-6.73, 6.47, 23.45], [-4.48, 5.18, 25.28], [-6.71, 6.48, 26.15], [-6.74, 3.86, 27.05], [-6.76, 6.47, 28.86], [-6.77, 3.85, 29.7], [-4.75, 5.17, 30.69], [-8.97, -5.18, 7.12], [-0.0, -0.0, 7.83], [-8.97, 5.18, 8.83], [-11.21, 3.88, 10.62], [-8.97, 5.18, 11.56], [-8.97, -5.18, 12.46], [-8.97, 5.18, 14.3], [-8.97, -5.18, 15.21], [0.0, 0.0, 16.13], [-8.97, -5.18, 17.96], [0.0, 0.0, 18.87], [-8.97, 5.18, 19.79], [0.0, 0.0, 21.62], [-8.97, 5.18, 22.53], [-8.97, -5.18, 23.45], [-8.97, 5.18, 25.28], [-8.99, -5.19, 26.21], [-11.2, 3.84, 27.14], [-8.98, -5.28, 28.94], [-11.19, 3.83, 29.93], [-8.95, 5.05, 30.64], [-2.24, 6.47, 7.12], [-2.24, 3.88, 7.83], [-8.97, -2.59, 8.83], [-2.24, 3.88, 10.62], [-8.97, -2.59, 11.56], [-2.24, 6.47, 12.46], [-8.97, -2.59, 14.3], [-2.24, 6.47, 15.21], [-2.24, 3.88, 16.13], [-2.24, 6.47, 17.96], [-2.24, 3.88, 18.87], [-8.97, -2.59, 19.79], [-2.24, 3.88, 21.62], [-8.97, -2.59, 22.53], [-2.24, 6.47, 23.45], [-8.97, -2.59, 25.28], [-2.24, 6.5, 26.27], [-2.26, 3.91, 27.12], [-2.29, 6.46, 29.08], [-2.32, 3.82, 29.85], [-8.94, -2.77, 30.61], [-2.24, -1.29, 7.12], [-4.49, 7.77, 7.83], [-2.24, 9.06, 8.83], [-4.48, 7.77, 10.62], [-2.24, 9.06, 11.56], [-2.24, -1.29, 12.46], [-2.24, 9.06, 14.3], [-2.24, -1.29, 15.21], [-4.48, 7.77, 16.13], [-2.24, -1.29, 17.96], [-4.48, 7.77, 18.87], [-2.24, 9.06, 19.79], [-4.48, 7.77, 21.62], [-2.24, 9.06, 22.53], [-2.24, -1.29, 23.45], [-2.24, 9.06, 25.28], [-2.24, -1.29, 26.2], [-4.5, 7.81, 27.13], [-2.24, -1.24, 28.98], [-4.55, 7.83, 29.92], [-2.21, 9.07, 30.86], [-8.8, -4.66, 49.94], [-6.42, -4.79, 50.55], [-8.92, 4.88, 49.57], [-7.27, 3.41, 50.11], [-7.53, -0.88, 48.62], [-5.66, -1.71, 49.46], [-5.6, -3.72, 48.99], [-5.84, 7.38, 48.91], [-4.85, 1.71, 48.53], [-6.72, 2.57, 48.33], [-2.47, -0.85, 47.85], [-4.75, -0.45, 47.8], [-6.54, -4.16, 47.18], [-8.81, -3.81, 47.2], [-6.67, 4.01, 46.8], [-9.02, 4.96, 46.77], [-7.66, -0.36, 45.7], [-5.26, -1.01, 45.67], [-5.48, -3.25, 45.35], [-5.74, 7.29, 45.37], [-0.83, 1.13, 44.75], [-9.99, 4.11, 44.5], [-4.33, 0.12, 44.17], [-2.34, -0.4, 44.03], [-6.77, -4.12, 43.7], [-5.3, 6.4, 43.57], [-6.59, 4.82, 43.23], [-8.77, 5.38, 43.0], [-5.24, -0.31, 42.36], [-7.48, 0.04, 42.39], [-5.35, 7.85, 42.07], [-5.4, -2.83, 42.0], [-0.7, 1.66, 40.96], [-9.5, 4.87, 40.9], [-4.12, 0.67, 40.58], [-2.14, -0.43, 40.6], [-8.44, -2.71, 39.98], [-6.39, -3.62, 39.73], [-8.58, 5.99, 39.4], [-6.59, 5.47, 39.26], [-5.41, -0.2, 38.93], [-1.69, -1.33, 38.8], [-5.24, 8.74, 38.46], [-5.17, -2.35, 38.23], [-7.24, -6.1, 37.59], [-0.53, 1.91, 37.71], [-1.74, 0.07, 37.24], [-4.0, 1.14, 37.3], [-8.38, -2.25, 36.16], [-5.91, -2.83, 36.1], [-6.13, -5.1, 35.8], [-6.4, 5.41, 35.92], [-7.2, 1.28, 35.21], [-5.12, 0.34, 35.11], [-5.05, -1.68, 34.57], [-3.08, -2.28, 34.24], [-7.35, -5.91, 34.04], [-5.96, 4.57, 34.09], [-7.18, 2.92, 33.62], [-9.23, 3.56, 34.14], [-6.09, -1.89, 32.82], [-8.02, -0.58, 32.24], [-6.08, 6.07, 32.7], [-6.19, -4.44, 32.24], [-5.44, 5.05, 49.94], [-3.05, 4.92, 50.55], [-3.32, 2.93, 49.57], [-1.66, 1.47, 50.11], [-4.16, 8.83, 48.62], [-2.3, 8.0, 49.46], [-2.23, 5.99, 48.99], [-9.2, -2.33, 48.91], [-10.45, 3.65, 48.53], [-1.11, 0.63, 48.33], [-8.08, 1.09, 47.85], [-10.35, 1.49, 47.8], [-3.18, 5.55, 47.18], [-5.45, 5.9, 47.2], [-1.07, 2.07, 46.8], [-3.41, 3.02, 46.77], [-4.3, 9.35, 45.7], [-1.89, 8.7, 45.67], [-2.12, 6.46, 45.35], [-9.1, -2.42, 45.37], [-6.44, 3.07, 44.75], [-4.39, 2.16, 44.5], [-9.94, 2.06, 44.17], [-7.95, 1.55, 44.03], [-3.41, 5.59, 43.7], [-8.66, -3.31, 43.57], [-0.99, 2.88, 43.23], [-3.16, 3.44, 43.0], [-1.87, 9.4, 42.36], [-4.11, 9.75, 42.39], [-8.71, -1.86, 42.07], [-2.03, 6.88, 42.0], [-6.3, 3.6, 40.96], [-3.89, 2.93, 40.9], [-9.73, 2.61, 40.58], [-7.74, 1.51, 40.6], [-5.08, 7.0, 39.98], [-3.03, 6.09, 39.73], [-2.97, 4.04, 39.4], [-0.98, 3.53, 39.26], [-2.05, 9.51, 38.93], [-7.3, 0.62, 38.8], [-8.6, -0.96, 38.46], [-1.81, 7.36, 38.23], [-3.88, 3.61, 37.59], [-6.12, 3.93, 37.66], [-7.38, 2.08, 37.31], [-9.7, 3.05, 37.14], [-4.99, 7.6, 36.09], [-2.56, 6.87, 36.14], [-2.75, 4.6, 35.84], [-0.82, 3.36, 35.98], [-1.67, -0.69, 35.02], [-10.81, 2.26, 34.94], [-1.66, 7.97, 34.62], [-8.63, -0.29, 34.44], [-3.99, 3.86, 34.07], [-9.28, -5.08, 34.09], [-1.63, 1.12, 33.52], [-3.65, 1.67, 34.2], [-2.63, 7.5, 32.86], [-4.79, 8.1, 32.37], [-9.16, -3.34, 33.09], [-2.52, 4.89, 32.19]], "largest_force_eV_per_A": 0.019}, "notes_on_the_results": {"warnings": ["The joined cell has rearranged, moving an atom of Cu in AgCu₂PS₄ by 1.4 Å, and another search could end elsewhere.", "The crystals have begun to react or mix, and the values include that. These atoms have lost at least half of their shortest bonds to their own crystal, and are bonded to the other: 1 S of AgCu₂PS₄ (from Cu to Mg)."]}, "run_times": ["structure search with the learned potential PET-MAD and D3 (275 atoms): 710 s on 16 vCPUs (AMD EPYC).", "r²SCAN+rVV10 potentials and edges of a bulk crystal in our DFT code, 2 runs (3 to 16 atoms): 4 to 9 s each on 16 vCPUs (AMD EPYC).", "HSE06 band edges of a bulk crystal in our DFT code, 2 runs (3 to 16 atoms): 9 to 15 s each on 16 vCPUs (AMD EPYC).", "r²SCAN+rVV10 relaxation of a slab in our DFT code, 3 runs (128 to 275 atoms): 121 to 1,632 s each on 16 vCPUs (AMD EPYC).", "r²SCAN+rVV10 single point of a slab in our DFT code, 3 runs (128 to 275 atoms): 74 to 494 s each on 16 vCPUs (AMD EPYC)."]}